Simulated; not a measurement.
{"material": "P-3m1 GeSb₄Te₇(0001) on Pmn2₁ Cu₂HgSiS₄(010)", "family": "junctions of semiconductors and insulators", "design": {"substrate": "Cu2HgSiS4", "film": "GeSb4Te7", "fit": 1}, "method": "Our DFT code. r²SCAN+rVV10 with PAW at 480 eV and a dipole correction, on two stoichiometric slabs that meet at one interface, in vacuum. A metal's slab is about 12 Å thick, and another's about 18 to 22 Å, or less in the densest crystals. The learned potential PET-MAD, with D3, thins the strained film, relaxes each slab's far face, and searches the placings of a few stored endings. It moves a magnetic metal, and some other magnets, only as a whole, and those thin as a usual metal does. For up to three pairs of endings, DFT then relaxes up to 6 Å on each side of the interface, with the rest of the film rigid, and the same atoms of each slab alone. The values are those of the pair with the highest work of separation less the cost of its two cuts, which is the potential's less what the bare slabs gain in DFT. Band edges are the unstrained bulk crystals' in HSE06, plus spin–orbit shifts from r²SCAN in VASP where an element is as heavy as Cu (in a magnet, only with Se, Br, Te or I). They are lined up by the atoms' potentials in each slab's middle, and followed to the interface along any field there. Where a metal's carriers enter r²SCAN's own bands, they are read just behind the relaxed atoms. The crystals were relaxed once beforehand in VASP's r²SCAN+rVV10, and PET-MAD ranked their faces.", "check_against_measurements": {"summary": "The valence offsets were compared with published measurements on 103 pairs, whatever face was measured, and the conduction offsets on 40, many of them derived from measured gaps. They were 0.91 and 0.93 eV off (root mean square). Half of the valence offsets were within 0.38 eV, but 19 missed by over 1 eV, and the worst by 3.9 eV. Sorted afterwards, those with a face that is said to be made neutral by a partly filled plane, or with a warning of a field, did no better than predicting no change, and those with a gap of over 6 eV were about 1.2 eV off. The work and the dipole are unchecked. About a fifth of the library was added after this comparison: most of its magnets, ordered alloys and semimetals, every crystal of over 24 atoms, and those with Pr, Nd or a noble gas.", "properties": {"valence offset": {"bar": "missed, with a mean error in a change of 0.92 eV, against a bar of 0.35 and 1.76 for predicting no change", "least_change_taken_as_resolved": "0.95 eV"}, "conduction offset": {"bar": "missed, with a mean error in a change of 0.70 eV, against a bar of 0.35 and 1.42 for predicting no change", "least_change_taken_as_resolved": "0.95 eV"}}}, "no_result": "The band edges of bulk GeSb₄Te₇ couldn't be calculated, so no DFT was run on the interface. The electrons did not reach self-consistency.", "run_times": ["r²SCAN+rVV10 potentials and edges of a bulk crystal in our DFT code, 2 runs (12 to 16 atoms): 8 to 17 s each on 16 vCPUs (AMD EPYC).", "HSE06 band edges of a bulk crystal in our DFT code, 2 runs (12 to 16 atoms): 9 to 36 s each on 16 vCPUs (AMD EPYC).", "structure search with the learned potential PET-MAD and D3 (200 atoms): 432 s on 16 vCPUs (AMD EPYC)."]}